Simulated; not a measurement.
{"material": "P2₁/c La₂SiO₅(010) on Pnma BiF₃(100)", "family": "junctions of semiconductors and insulators", "design": {"substrate": "BiF3", "film": "La2SiO5", "fit": 1}, "method": "One abrupt interface between two stoichiometric slabs in vacuum, at 0 K, with the film strained to the substrate. Indices are on the axes of each space group's standard setting. Each crystal was relaxed beforehand in r²SCAN+rVV10 in VASP. The learned potential PET-MAD ranked its faces and endings, and with D3 chose the arrangement, and but for magnetic metals and some other magnets set the film's thinning and inner displacements and each slab's far face, which DFT holds as they are. r²SCAN+rVV10 in our DFT code (PAW, 480 eV, dipole correction) relaxed up to 6 Å on each side of the interface, and the same atoms of each slab alone, for up to three pairs of endings. The values are those of the pair with the highest work of separation less the cost of its two cuts, which is the potential's less what the bare slabs gain in DFT. Band edges are those of the unstrained bulk crystals in HSE06, plus any spin–orbit shift, lined up by the atoms' potentials in each slab's middle, and followed to the interface along any field there. The spin–orbit shifts of BiF₃ are HSE06's own, on that build. They're how far the whole zone's edges move, against the mean potential, when the coupling is turned on. The spin–orbit shifts of La₂SiO₅ are from r²SCAN in VASP.", "check_against_measurements": {"summary": "The valence offsets were compared with published measurements on 103 pairs, whatever face was measured, and the conduction offsets on 40, many of them derived from measured gaps. They were 0.91 and 0.93 eV off (root mean square). Half of the valence offsets were within 0.38 eV, but 19 missed by over 1 eV, and the worst by 3.9 eV. Sorted afterwards, those with a face that is said to be made neutral by a partly filled plane, or with a warning of a field, did no better than predicting no change, and those with a gap of over 6 eV were about 1.2 eV off. The work and the dipole are unchecked. About a fifth of the library was added after this comparison: most of its magnets, ordered alloys and semimetals, every crystal of over 24 atoms, and those with Pr, Nd or a noble gas.", "properties": {"valence offset": {"bar": "missed, with a mean error in a change of 0.92 eV, against a bar of 0.35 and 1.76 for predicting no change", "least_change_taken_as_resolved": "0.95 eV"}, "conduction offset": {"bar": "missed, with a mean error in a change of 0.70 eV, against a bar of 0.35 and 1.42 for predicting no change", "least_change_taken_as_resolved": "0.95 eV"}}}, "warnings": ["Only those faces of La₂SiO₅ that have small cells were tried, so it may have one of lower energy.", "Nothing tests how far the two crystals would react in time, or whether this interface could be grown. Other faces, endings or oxygen contents can give very different values."], "caution": "Some of these results are doubtful; see the notes after them.", "substrate": {"formula": "BiF3", "space_group": "Pnma", "lattice_lengths_A": [6.781, 7.146, 4.369], "face": "(100)", "cells_in_the_ending": 1, "outer_planes_before_relaxing": "F, BiF₂ at 1.1 Å, BiF₂ at 2.5 Å (the cut goes through a plane of F₂, and leaves it partly filled, with F)", "on_the_relaxed_bare_face": "each element's outermost atom lies at a depth of 0.0 Å for F and 1.1 Å for Bi", "hse06_gap_eV": 5.42, "r2scan_rvv10_gap_without_spin_orbit_coupling_eV": 5.67, "spin_orbit_coupling_included": true, "bare_ionisation_energy_eV": 9.28, "bare_electron_affinity_eV": 3.86}, "film": {"formula": "La2SiO5", "space_group": "P2_1/c", "lattice_lengths_A": [9.279, 7.502, 7.012], "face": "(010)", "cells_in_the_ending": 1, "outer_planes_before_relaxing": "O, La₂O₂ at 0.8 Å, SiO at 1.3 Å, O at 1.6 Å", "on_the_relaxed_bare_face": "each element's outermost atom lies at a depth of 0.0 Å for O, 0.8 Å for La and 1.1 Å for Si", "note": "The lattice lengths are the unstrained crystal's, and the bare levels the strained film's.", "hse06_gap_eV": 6.24, "r2scan_rvv10_gap_without_spin_orbit_coupling_eV": 5.07, "spin_orbit_coupling_included": true, "bare_ionisation_energy_eV": 6.94, "bare_electron_affinity_eV": 0.7}, "fit": "2 cells of La₂SiO₅(010) on 4 of BiF₃(100), with [001] along [010], in 124.9 Å² and 352 atoms; the film is strained by +4.1% and −2.7% in the plane and +0.1% along its normal", "values": {"valence_offset_eV": 1.09, "conduction_offset_eV": 1.92, "work_of_separation_J_per_m2": 0.96, "shortest_distance_across_A": 2.12, "interface_dipole_eV": -1.25, "alignment": "staggered (type II), with the lower conduction edge in BiF₃ and the higher valence edge in La₂SiO₅"}, "standard_errors": {"work_of_separation_J_per_m2": 0.02, "valence_offset_eV": 0.26, "conduction_offset_eV": 0.26, "interface_dipole_eV": 0.58, "shortest_distance_across_A": 0.01}, "definitions": {"valence_offset_eV": "The film's valence edge less the substrate's.", "conduction_offset_eV": "The film's conduction edge less the substrate's.", "work_of_separation_J_per_m2": "The energy to part the interface into two relaxed slabs, with the film still strained.", "shortest_distance_across_A": "The shortest distance between an atom of the substrate and one of the film.", "interface_dipole_eV": "How far joining raises the film's levels against the substrate's, from where a common vacuum level puts them.", "standard_errors": "Rough allowances for tied endings, a field in a slab, charge in r²SCAN's bands or a semimetal's gap on the k-mesh. They aren't statistical, and leave out the method's own error."}, "search": ["the learned potential PET-MAD, with D3's dispersion, relaxed 32 placings of 2 pairs of endings, and has a work of separation of 1.03 J/m² for this one", "BiF₃ ends, before relaxing and in one cell of its face, in F, BiF₂ at 1.1 Å, BiF₂ at 2.5 Å (the cut goes through a plane of F₂, and leaves it partly filled, with F)", "La₂SiO₅ ends, before relaxing and in one cell of its face, in O, La₂O₂ at 0.8 Å, SiO at 1.3 Å, O at 1.6 Å"], "other_endings": ["in the same DFT with BiF₃ ending in BiF₂, F₂ at 1.1 Å, BiF₂ at 2.1 Å, which ranks 0.08 J/m² behind: valence offset +1.61 eV, conduction offset +2.43 eV, dipole −0.10 eV and work of separation 0.93 J/m², with a bare ionisation energy of 8.64 eV for BiF₃ and O–Bi nearest across (its joined cell's furthest atom, of F, moved 1.99 Å; less sure, for a rearranged joined cell, a rearranged bare slab and the start of a reaction or of mixing)", "another pair of endings ties with the first, in this ranking or in the potential's alone, so its values could have come first"], "bonding": "shortest distance across 2.12 Å (O–Bi, the film's atom first); contacts within 1.17 times their covalent radii and 0.7 Å of both atoms' shortest: O–Bi 3.2 per nm² at 2.12–2.28 Å, La–F 8.0 per nm² at 2.31–3.03 Å", "structure": {"cell_A": [[0.0, 7.146, 0.0], [-17.478, 0.0, 0.0], [0.0, 0.0, 53.76]], "symbols": "F Bi F F F F Bi F F Bi F F F F Bi F F Bi F F F F Bi F F Bi F F F F Bi F F Bi F F F F Bi F F Bi F F F F Bi F F Bi F F F F Bi F F Bi F F F F Bi F F Bi F F F F Bi F F Bi F F F F Bi F F Bi F F F F Bi F F Bi F F F F Bi F F Bi F F F F Bi F F Bi F F F F Bi F F Bi F F F F Bi F F Bi F F F F Bi F F Bi F F F F Bi F F Bi F F F F Bi F F Bi F F F F Bi F F Bi F F F F Bi F F Bi F F F F Bi F F Bi F F F F Bi F F Bi F F F F Bi F F Bi F F F F Bi F O La O O La Si O O O O Si La O O La O O La O O La Si O O O O Si La O O La O O La O O La Si O O O O Si La O O La O O La O O La Si O O O O Si La O O La O O La O O La Si O O O O Si La O O La O O La O O La Si O O O O Si La O O La O O La O O La Si O O O O Si La O O La O O La O O La Si O O O O Si La O O La O O La O O La Si O O O O Si La O O La O O La O O La Si O O O O Si La O O La O", "substrate_atoms": 192, "positions_from_the_learned_potential_A": [[-10.8, 1.78, 7.03], [-9.01, 1.78, 8.19], [-12.68, 4.01, 8.28], [-12.67, 6.7, 8.27], [-10.45, 3.04, 9.47], [-10.44, 0.52, 9.48], [-11.49, 5.35, 9.58], [-12.8, 1.78, 10.51], [-9.03, 5.36, 10.65], [-10.67, 1.78, 11.47], [-11.38, 4.06, 11.65], [-11.37, 6.66, 11.65], [-9.17, 3.09, 12.86], [-9.17, 0.49, 12.86], [-12.81, 5.36, 13.08], [-11.22, 1.79, 13.87], [-10.62, 5.36, 14.07], [-9.03, 1.79, 14.85], [-12.68, 4.06, 15.08], [-12.68, 6.66, 15.08], [-10.5, 3.09, 16.25], [-10.5, 0.49, 16.25], [-11.22, 5.36, 16.48], [-12.81, 1.79, 17.26], [-9.04, 5.36, 17.46], [-10.63, 1.79, 18.24], [-11.35, 4.06, 18.47], [-11.35, 6.66, 18.47], [-9.17, 3.09, 19.64], [-9.17, 0.49, 19.64], [-12.81, 5.36, 19.87], [-11.22, 1.79, 20.65], [-10.62, 5.36, 20.85], [-9.03, 1.79, 21.63], [-12.72, 4.02, 21.91], [-12.72, 6.69, 21.92], [-10.47, 3.01, 23.07], [-10.49, 0.42, 23.18], [-11.31, 5.33, 23.37], [-12.96, 1.69, 24.19], [-8.87, 5.29, 24.23], [-10.33, 1.67, 25.14], [-11.32, 3.92, 25.18], [-11.56, 6.45, 25.44], [-8.82, 2.93, 26.19], [-9.17, 0.14, 26.15], [-12.6, 4.82, 26.9], [-10.36, 4.91, 27.38], [-6.43, 1.78, 7.03], [-4.65, 1.78, 8.19], [-8.31, 4.01, 8.28], [-8.3, 6.7, 8.27], [-6.08, 3.04, 9.47], [-6.07, 0.52, 9.48], [-7.12, 5.35, 9.58], [-8.43, 1.78, 10.51], [-4.66, 5.36, 10.65], [-6.3, 1.78, 11.47], [-7.01, 4.06, 11.65], [-7.0, 6.66, 11.65], [-4.8, 3.09, 12.86], [-4.8, 0.49, 12.86], [-8.44, 5.36, 13.08], [-6.85, 1.79, 13.87], [-6.25, 5.36, 14.07], [-4.66, 1.79, 14.85], [-8.31, 4.06, 15.08], [-8.31, 6.66, 15.08], [-6.13, 3.09, 16.25], [-6.13, 0.49, 16.25], [-6.85, 5.36, 16.48], [-8.44, 1.79, 17.26], [-4.67, 5.36, 17.46], [-6.26, 1.79, 18.24], [-6.98, 4.06, 18.47], [-6.98, 6.66, 18.47], [-4.8, 3.09, 19.64], [-4.8, 0.49, 19.64], [-8.44, 5.36, 19.87], [-6.85, 1.79, 20.65], [-6.25, 5.36, 20.85], [-4.66, 1.79, 21.63], [-8.28, 4.06, 21.86], [-8.27, 6.68, 21.85], [-6.18, 3.12, 23.04], [-6.12, 0.57, 23.17], [-6.86, 5.37, 23.13], [-8.37, 1.69, 24.0], [-4.56, 5.7, 23.94], [-6.08, 1.87, 25.09], [-6.5, 4.24, 25.23], [-6.62, 6.74, 25.6], [-4.69, 3.37, 26.76], [-4.38, 0.83, 26.28], [-8.19, 5.19, 26.62], [-7.03, 3.95, 28.22], [-2.06, 1.78, 7.03], [-0.28, 1.78, 8.19], [-3.94, 4.01, 8.28], [-3.93, 6.7, 8.27], [-1.71, 3.04, 9.47], [-1.71, 0.52, 9.48], [-2.75, 5.35, 9.58], [-4.07, 1.78, 10.51], [-0.29, 5.36, 10.65], [-1.93, 1.78, 11.47], [-2.64, 4.06, 11.65], [-2.63, 6.66, 11.65], [-0.43, 3.09, 12.86], [-0.43, 0.49, 12.86], [-4.07, 5.36, 13.08], [-2.48, 1.79, 13.87], [-1.88, 5.36, 14.07], [-0.3, 1.79, 14.85], [-3.94, 4.06, 15.08], [-3.94, 6.66, 15.08], [-1.76, 3.09, 16.25], [-1.76, 0.49, 16.25], [-2.48, 5.36, 16.48], [-4.07, 1.79, 17.26], [-0.3, 5.36, 17.46], [-1.89, 1.79, 18.24], [-2.61, 4.06, 18.47], [-2.61, 6.66, 18.47], [-0.43, 3.09, 19.64], [-0.43, 0.49, 19.64], [-4.07, 5.36, 19.87], [-2.48, 1.79, 20.65], [-1.88, 5.36, 20.85], [-0.3, 1.79, 21.63], [-3.92, 4.08, 21.89], [-3.86, 6.74, 21.78], [-1.73, 3.07, 23.04], [-1.68, 0.54, 23.12], [-2.33, 5.33, 23.18], [-4.11, 1.92, 24.01], [-0.25, 5.07, 24.34], [-1.89, 1.82, 25.16], [-2.9, 4.15, 25.06], [-2.47, 6.6, 25.26], [-1.32, 3.21, 26.85], [-0.76, 0.69, 26.86], [-4.29, 5.73, 26.19], [-2.8, 5.54, 27.74], [-15.17, 1.78, 7.03], [-13.38, 1.78, 8.19], [-17.05, 4.01, 8.28], [-17.04, 6.7, 8.27], [-14.82, 3.04, 9.47], [-14.81, 0.52, 9.48], [-15.86, 5.35, 9.58], [-17.17, 1.78, 10.51], [-13.4, 5.36, 10.65], [-15.03, 1.78, 11.47], [-15.75, 4.06, 11.65], [-15.74, 6.66, 11.65], [-13.53, 3.09, 12.86], [-13.53, 0.49, 12.86], [-17.18, 5.36, 13.08], [-15.59, 1.79, 13.87], [-14.99, 5.36, 14.07], [-13.4, 1.79, 14.85], [-17.05, 4.06, 15.08], [-17.05, 6.66, 15.08], [-14.87, 3.09, 16.25], [-14.87, 0.49, 16.25], [-15.59, 5.36, 16.48], [-17.18, 1.79, 17.26], [-13.41, 5.36, 17.46], [-15.0, 1.79, 18.24], [-15.72, 4.06, 18.47], [-15.72, 6.66, 18.47], [-13.53, 3.09, 19.64], [-13.53, 0.49, 19.64], [-17.18, 5.36, 19.87], [-15.59, 1.79, 20.65], [-14.99, 5.36, 20.85], [-13.4, 1.79, 21.63], [-17.06, 4.04, 21.86], [-17.09, 6.62, 21.93], [-15.05, 3.05, 23.26], [-15.01, 0.5, 23.18], [-15.68, 5.27, 23.37], [-17.25, 1.93, 24.45], [-13.47, 5.23, 24.2], [-14.97, 1.55, 25.09], [-15.66, 4.2, 25.91], [-15.93, 6.73, 25.32], [-12.17, 2.68, 27.33], [-13.77, 0.35, 26.72], [-17.26, 5.2, 27.1], [-15.86, 6.31, 28.38], [-0.67, 5.56, 46.73], [-16.37, 6.59, 45.64], [-3.34, 5.82, 45.97], [-14.05, 6.57, 45.98], [-13.26, 4.4, 45.95], [-1.79, 5.56, 45.59], [-15.58, 4.34, 45.57], [-16.49, 1.84, 45.2], [-1.28, 6.73, 44.55], [-1.82, 4.22, 44.58], [-15.77, 3.13, 44.51], [-4.27, 4.17, 44.28], [-3.45, 1.72, 44.17], [-14.2, 2.84, 44.1], [-1.03, 1.89, 43.81], [-16.65, 3.55, 43.21], [-16.61, 7.02, 43.12], [-1.04, 5.4, 42.39], [-14.12, 6.54, 42.25], [-3.41, 5.36, 42.24], [-4.34, 0.5, 42.25], [-15.68, 6.77, 41.83], [-1.83, 0.53, 41.82], [-1.21, 3.01, 41.55], [-16.32, 5.53, 40.99], [-15.68, 0.86, 40.73], [-1.79, 1.73, 40.71], [-13.21, 0.86, 40.34], [-14.11, 3.2, 40.33], [-3.35, 1.97, 40.32], [-16.52, 3.17, 40.14], [-0.87, 1.47, 39.42], [-0.87, 5.05, 39.38], [-16.52, 6.74, 38.67], [-3.36, 5.54, 38.49], [-14.11, 6.77, 38.48], [-13.21, 4.43, 38.48], [-1.79, 5.3, 38.09], [-15.68, 4.44, 38.08], [-16.32, 1.96, 37.82], [-1.19, 6.57, 37.24], [-1.83, 4.09, 36.98], [-15.72, 3.22, 36.96], [-4.3, 4.09, 36.58], [-3.39, 1.76, 36.58], [-14.16, 2.99, 36.57], [-0.99, 1.79, 36.38], [-16.65, 3.48, 35.68], [-16.65, 7.05, 35.63], [-0.99, 5.36, 34.92], [-14.16, 6.56, 34.74], [-3.4, 5.33, 34.73], [-4.3, 0.52, 34.72], [-15.72, 6.79, 34.34], [-1.83, 0.52, 34.33], [-1.18, 2.99, 34.06], [-16.28, 5.51, 33.51], [-15.68, 0.87, 33.24], [-1.8, 1.72, 33.2], [-13.2, 0.94, 32.76], [-14.12, 3.23, 32.84], [-3.36, 1.97, 32.81], [-16.54, 3.17, 32.7], [-0.84, 1.45, 31.94], [-0.88, 5.09, 32.02], [-16.53, 6.74, 31.19], [-3.3, 5.64, 30.99], [-14.05, 6.9, 30.91], [-13.33, 4.53, 30.9], [-1.73, 5.27, 30.64], [-15.74, 4.41, 30.7], [-16.29, 1.9, 30.27], [-0.98, 6.46, 29.79], [-1.86, 3.88, 29.82], [-15.76, 3.24, 29.54], [-4.27, 3.92, 29.07], [-3.39, 1.74, 29.12], [-14.23, 3.09, 29.05], [-1.16, 1.78, 29.04], [-16.79, 3.56, 28.36], [-9.41, 1.99, 46.73], [-7.63, 3.01, 45.64], [-12.08, 2.25, 45.97], [-5.31, 2.99, 45.98], [-4.52, 0.83, 45.95], [-10.53, 1.98, 45.59], [-6.84, 0.76, 45.57], [-7.75, 5.41, 45.2], [-10.02, 3.16, 44.55], [-10.56, 0.64, 44.58], [-7.03, 6.7, 44.51], [-13.01, 0.59, 44.28], [-12.19, 5.29, 44.17], [-5.46, 6.41, 44.1], [-9.77, 5.46, 43.81], [-7.92, 7.12, 43.21], [-7.87, 3.45, 43.12], [-9.78, 1.82, 42.39], [-5.38, 2.97, 42.25], [-12.15, 1.78, 42.24], [-13.07, 4.07, 42.25], [-6.94, 3.2, 41.83], [-10.57, 4.11, 41.82], [-9.95, 6.59, 41.55], [-7.58, 1.95, 40.99], [-6.94, 4.44, 40.73], [-10.53, 5.3, 40.71], [-4.47, 4.43, 40.34], [-5.37, 6.77, 40.33], [-12.09, 5.55, 40.32], [-7.78, 6.74, 40.14], [-9.61, 5.05, 39.42], [-9.61, 1.48, 39.38], [-7.78, 3.17, 38.67], [-12.09, 1.97, 38.49], [-5.37, 3.2, 38.48], [-4.47, 0.86, 38.48], [-10.53, 1.73, 38.09], [-6.94, 0.86, 38.08], [-7.58, 5.53, 37.82], [-9.93, 2.99, 37.24], [-10.57, 0.51, 36.98], [-6.98, 6.8, 36.96], [-13.04, 0.52, 36.58], [-12.13, 5.33, 36.58], [-5.42, 6.56, 36.57], [-9.73, 5.36, 36.38], [-7.91, 7.06, 35.68], [-7.91, 3.48, 35.63], [-9.73, 1.78, 34.92], [-5.42, 2.99, 34.74], [-12.14, 1.76, 34.73], [-13.03, 4.09, 34.72], [-6.98, 3.22, 34.34], [-10.57, 4.09, 34.33], [-9.92, 6.56, 34.06], [-7.59, 1.94, 33.51], [-6.95, 4.41, 33.23], [-10.57, 5.33, 33.24], [-4.42, 4.4, 32.77], [-5.36, 6.72, 32.86], [-12.12, 5.6, 32.82], [-7.69, 6.69, 32.72], [-9.64, 5.08, 31.97], [-9.67, 1.41, 31.78], [-7.7, 3.03, 31.12], [-12.13, 2.33, 31.0], [-5.33, 3.11, 30.98], [-4.43, 0.7, 30.81], [-10.58, 1.95, 30.55], [-6.92, 0.71, 30.48], [-7.51, 5.4, 30.61], [-9.83, 3.23, 29.88], [-10.88, 0.72, 29.5], [-6.92, 6.49, 29.54], [-13.19, 0.87, 28.98], [-12.37, 5.57, 28.88], [-5.43, 6.23, 29.03], [-9.98, 5.67, 29.67], [-8.1, 6.53, 28.41]], "relaxed_positions_A": [[-10.8, 1.78, 7.03], [-9.01, 1.78, 8.19], [-12.68, 4.01, 8.28], [-12.67, 6.7, 8.27], [-10.45, 3.04, 9.47], [-10.44, 0.52, 9.48], [-11.49, 5.35, 9.58], [-12.8, 1.78, 10.51], [-9.03, 5.36, 10.65], [-10.67, 1.78, 11.47], [-11.38, 4.06, 11.65], [-11.37, 6.66, 11.65], [-9.17, 3.09, 12.86], [-9.17, 0.49, 12.86], [-12.81, 5.36, 13.08], [-11.22, 1.79, 13.87], [-10.62, 5.36, 14.07], [-9.03, 1.79, 14.85], [-12.68, 4.06, 15.08], [-12.68, 6.66, 15.08], [-10.5, 3.09, 16.25], [-10.5, 0.49, 16.25], [-11.22, 5.36, 16.48], [-12.81, 1.79, 17.26], [-9.04, 5.36, 17.46], [-10.63, 1.79, 18.24], [-11.35, 4.06, 18.47], [-11.35, 6.66, 18.47], [-9.17, 3.09, 19.64], [-9.17, 0.49, 19.64], [-12.81, 5.36, 19.87], [-11.22, 1.79, 20.65], [-10.62, 5.36, 20.85], [-9.03, 1.79, 21.63], [-12.69, 3.99, 21.88], [-12.66, 6.67, 21.89], [-10.43, 2.99, 23.09], [-10.42, 0.41, 23.12], [-11.37, 5.34, 23.41], [-12.94, 1.72, 24.13], [-8.85, 5.26, 24.18], [-10.39, 1.61, 25.08], [-11.42, 3.94, 25.23], [-11.57, 6.59, 25.27], [-8.81, 2.89, 26.12], [-9.16, 0.12, 26.04], [-12.74, 4.56, 27.07], [-10.37, 4.94, 27.36], [-6.43, 1.78, 7.03], [-4.65, 1.78, 8.19], [-8.31, 4.01, 8.28], [-8.3, 6.7, 8.27], [-6.08, 3.04, 9.47], [-6.07, 0.52, 9.48], [-7.12, 5.35, 9.58], [-8.43, 1.78, 10.51], [-4.66, 5.36, 10.65], [-6.3, 1.78, 11.47], [-7.01, 4.06, 11.65], [-7.0, 6.66, 11.65], [-4.8, 3.09, 12.86], [-4.8, 0.49, 12.86], [-8.44, 5.36, 13.08], [-6.85, 1.79, 13.87], [-6.25, 5.36, 14.07], [-4.66, 1.79, 14.85], [-8.31, 4.06, 15.08], [-8.31, 6.66, 15.08], [-6.13, 3.09, 16.25], [-6.13, 0.49, 16.25], [-6.85, 5.36, 16.48], [-8.44, 1.79, 17.26], [-4.67, 5.36, 17.46], [-6.26, 1.79, 18.24], [-6.98, 4.06, 18.47], [-6.98, 6.66, 18.47], [-4.8, 3.09, 19.64], [-4.8, 0.49, 19.64], [-8.44, 5.36, 19.87], [-6.85, 1.79, 20.65], [-6.25, 5.36, 20.85], [-4.66, 1.79, 21.63], [-8.27, 4.07, 21.84], [-8.24, 6.69, 21.83], [-6.18, 3.11, 23.03], [-6.11, 0.58, 23.15], [-6.86, 5.38, 23.13], [-8.32, 1.65, 23.96], [-4.56, 5.72, 23.98], [-6.21, 1.9, 25.03], [-6.52, 4.23, 25.2], [-6.61, 6.72, 25.5], [-4.73, 3.46, 26.78], [-4.48, 0.9, 26.32], [-8.25, 5.13, 26.58], [-7.16, 3.89, 28.27], [-2.06, 1.78, 7.03], [-0.28, 1.78, 8.19], [-3.94, 4.01, 8.28], [-3.93, 6.7, 8.27], [-1.71, 3.04, 9.47], [-1.71, 0.52, 9.48], [-2.75, 5.35, 9.58], [-4.07, 1.78, 10.51], [-0.29, 5.36, 10.65], [-1.93, 1.78, 11.47], [-2.64, 4.06, 11.65], [-2.63, 6.66, 11.65], [-0.43, 3.09, 12.86], [-0.43, 0.49, 12.86], [-4.07, 5.36, 13.08], [-2.48, 1.79, 13.87], [-1.88, 5.36, 14.07], [-0.3, 1.79, 14.85], [-3.94, 4.06, 15.08], [-3.94, 6.66, 15.08], [-1.76, 3.09, 16.25], [-1.76, 0.49, 16.25], [-2.48, 5.36, 16.48], [-4.07, 1.79, 17.26], [-0.3, 5.36, 17.46], [-1.89, 1.79, 18.24], [-2.61, 4.06, 18.47], [-2.61, 6.66, 18.47], [-0.43, 3.09, 19.64], [-0.43, 0.49, 19.64], [-4.07, 5.36, 19.87], [-2.48, 1.79, 20.65], [-1.88, 5.36, 20.85], [-0.3, 1.79, 21.63], [-3.94, 4.09, 21.87], [-3.9, 6.74, 21.77], [-1.78, 3.08, 23.07], [-1.77, 0.59, 23.12], [-2.3, 5.4, 23.2], [-4.13, 1.95, 24.03], [-0.35, 5.06, 24.37], [-1.99, 1.98, 25.1], [-2.9, 4.16, 25.05], [-2.53, 6.68, 25.28], [-1.54, 3.18, 26.98], [-0.69, 0.67, 26.97], [-4.38, 5.85, 26.2], [-2.75, 5.61, 27.72], [-15.17, 1.78, 7.03], [-13.38, 1.78, 8.19], [-17.05, 4.01, 8.28], [-17.04, 6.7, 8.27], [-14.82, 3.04, 9.47], [-14.81, 0.52, 9.48], [-15.86, 5.35, 9.58], [-17.17, 1.78, 10.51], [-13.4, 5.36, 10.65], [-15.03, 1.78, 11.47], [-15.75, 4.06, 11.65], [-15.74, 6.66, 11.65], [-13.53, 3.09, 12.86], [-13.53, 0.49, 12.86], [-17.18, 5.36, 13.08], [-15.59, 1.79, 13.87], [-14.99, 5.36, 14.07], [-13.4, 1.79, 14.85], [-17.05, 4.06, 15.08], [-17.05, 6.66, 15.08], [-14.87, 3.09, 16.25], [-14.87, 0.49, 16.25], [-15.59, 5.36, 16.48], [-17.18, 1.79, 17.26], [-13.41, 5.36, 17.46], [-15.0, 1.79, 18.24], [-15.72, 4.06, 18.47], [-15.72, 6.66, 18.47], [-13.53, 3.09, 19.64], [-13.53, 0.49, 19.64], [-17.18, 5.36, 19.87], [-15.59, 1.79, 20.65], [-14.99, 5.36, 20.85], [-13.4, 1.79, 21.63], [-17.13, 4.04, 21.86], [-17.2, 6.63, 21.91], [-15.03, 2.93, 23.07], [-14.99, 0.39, 23.12], [-15.69, 5.17, 23.57], [-17.3, 1.89, 24.38], [-13.47, 5.28, 24.14], [-15.02, 1.53, 24.98], [-15.42, 3.93, 25.44], [-15.92, 6.6, 25.33], [-11.99, 2.6, 27.44], [-13.8, 0.48, 26.73], [-17.75, 5.52, 27.57], [-15.98, 6.5, 28.51], [-0.59, 5.6, 46.66], [-16.28, 6.62, 45.57], [-3.25, 5.86, 45.91], [-13.96, 6.6, 45.91], [-13.17, 4.44, 45.88], [-1.7, 5.59, 45.53], [-15.49, 4.37, 45.51], [-16.4, 1.88, 45.14], [-1.19, 6.77, 44.48], [-1.74, 4.25, 44.52], [-15.69, 3.16, 44.44], [-4.18, 4.2, 44.21], [-3.37, 1.76, 44.1], [-14.11, 2.88, 44.03], [-0.95, 1.92, 43.74], [-16.57, 3.58, 43.15], [-16.52, 7.06, 43.05], [-0.95, 5.44, 42.32], [-14.03, 6.58, 42.18], [-3.33, 5.39, 42.18], [-4.25, 0.53, 42.18], [-15.59, 6.81, 41.77], [-1.74, 0.57, 41.76], [-1.12, 3.05, 41.48], [-16.23, 5.56, 40.93], [-15.59, 0.9, 40.66], [-1.7, 1.77, 40.65], [-13.12, 0.9, 40.27], [-14.02, 3.24, 40.27], [-3.27, 2.01, 40.26], [-16.43, 3.21, 40.07], [-0.78, 1.51, 39.36], [-0.78, 5.09, 39.32], [-16.43, 6.78, 38.6], [-3.27, 5.58, 38.42], [-14.03, 6.81, 38.41], [-13.12, 4.47, 38.41], [-1.7, 5.34, 38.03], [-15.59, 4.47, 38.02], [-16.23, 2.0, 37.75], [-1.1, 6.6, 37.17], [-1.74, 4.12, 36.91], [-15.63, 3.26, 36.9], [-4.21, 4.13, 36.52], [-3.31, 1.79, 36.51], [-14.07, 3.02, 36.5], [-0.91, 1.82, 36.32], [-16.56, 3.52, 35.61], [-16.56, 7.09, 35.56], [-0.91, 5.39, 34.85], [-14.07, 6.6, 34.67], [-3.31, 5.37, 34.66], [-4.21, 0.56, 34.66], [-15.64, 6.83, 34.27], [-1.74, 0.55, 34.26], [-1.1, 3.03, 34.0], [-16.18, 5.55, 33.44], [-15.59, 0.91, 33.17], [-1.71, 1.76, 33.13], [-13.1, 0.94, 32.74], [-14.04, 3.25, 32.79], [-3.27, 2.01, 32.71], [-16.42, 3.2, 32.66], [-0.74, 1.49, 31.85], [-0.79, 5.2, 31.93], [-16.4, 6.78, 31.14], [-3.24, 5.72, 30.93], [-13.99, 6.88, 30.9], [-13.24, 4.54, 30.9], [-1.7, 5.3, 30.6], [-15.63, 4.43, 30.64], [-16.06, 1.92, 30.12], [-0.9, 6.38, 29.58], [-1.82, 3.95, 29.75], [-15.67, 3.34, 29.4], [-4.22, 3.92, 29.01], [-3.29, 1.77, 29.13], [-14.16, 3.27, 28.79], [-1.06, 1.87, 29.03], [-16.82, 3.69, 28.33], [-9.33, 2.02, 46.66], [-7.54, 3.05, 45.57], [-11.99, 2.29, 45.91], [-5.23, 3.03, 45.91], [-4.44, 0.86, 45.88], [-10.44, 2.02, 45.53], [-6.75, 0.8, 45.51], [-7.67, 5.45, 45.14], [-9.93, 3.2, 44.48], [-10.48, 0.68, 44.52], [-6.95, 6.74, 44.44], [-12.92, 0.63, 44.21], [-12.11, 5.33, 44.1], [-5.37, 6.45, 44.03], [-9.69, 5.5, 43.74], [-7.83, 7.16, 43.15], [-7.78, 3.49, 43.05], [-9.69, 1.86, 42.32], [-5.3, 3.0, 42.18], [-12.07, 1.82, 42.18], [-12.99, 4.11, 42.18], [-6.85, 3.24, 41.77], [-10.48, 4.14, 41.76], [-9.86, 6.62, 41.48], [-7.49, 1.99, 40.93], [-6.86, 4.47, 40.66], [-10.44, 5.34, 40.65], [-4.38, 4.47, 40.27], [-5.29, 6.81, 40.27], [-12.01, 5.58, 40.26], [-7.69, 6.78, 40.07], [-9.52, 5.08, 39.36], [-9.52, 1.51, 39.32], [-7.69, 3.21, 38.6], [-12.01, 2.01, 38.42], [-5.29, 3.23, 38.41], [-4.38, 0.9, 38.41], [-10.44, 1.77, 38.03], [-6.85, 0.9, 38.02], [-7.49, 5.57, 37.75], [-9.84, 3.03, 37.17], [-10.48, 0.55, 36.91], [-6.9, 6.83, 36.9], [-12.95, 0.56, 36.52], [-12.05, 5.37, 36.51], [-5.33, 6.6, 36.5], [-9.65, 5.4, 36.32], [-7.82, 7.09, 35.61], [-7.82, 3.51, 35.56], [-9.65, 1.82, 34.85], [-5.33, 3.03, 34.67], [-12.05, 1.79, 34.66], [-12.95, 4.13, 34.66], [-6.9, 3.26, 34.27], [-10.48, 4.13, 34.26], [-9.84, 6.6, 34.0], [-7.52, 1.99, 33.42], [-6.86, 4.45, 33.16], [-10.47, 5.36, 33.18], [-4.38, 4.44, 32.73], [-5.28, 6.76, 32.8], [-12.02, 5.63, 32.74], [-7.63, 6.73, 32.65], [-9.54, 5.09, 31.91], [-9.62, 1.37, 31.63], [-7.68, 3.09, 31.01], [-12.13, 2.3, 30.92], [-5.28, 3.14, 30.91], [-4.42, 0.76, 30.78], [-10.57, 1.95, 30.44], [-6.84, 0.75, 30.36], [-7.44, 5.45, 30.54], [-9.87, 3.27, 29.83], [-10.89, 0.74, 29.38], [-6.89, 6.52, 29.43], [-13.23, 0.85, 28.94], [-12.36, 5.57, 28.89], [-5.4, 6.22, 28.87], [-9.94, 5.74, 29.62], [-8.09, 6.57, 28.34]], "largest_force_eV_per_A": 0.09}, "notes_on_the_results": {"warnings": ["BiF₃'s bare levels, and so the dipole, are those of its partly filled plane, and may be far from a real surface's. So may the line-up, where the crystals hardly bond.", "The joined cell has rearranged, moving an atom of F in BiF₃ by 1.9 Å, and another search could end elsewhere.", "The crystals have begun to react or mix, and the values include that. These atoms have lost at least half of their shortest bonds to their own crystal, and are bonded to the other: 3 F of BiF₃ (from Bi to La).", "The comparison with measurements had no search of the whole zone, and took every spin–orbit shift from r²SCAN, so it doesn't test how the edges of BiF₃ are found here."]}, "run_times": ["structure search with the learned potential PET-MAD and D3 (352 atoms): 1,568 s on 16 vCPUs (AMD EPYC).", "r²SCAN+rVV10 potentials and edges of a bulk crystal in our DFT code, 2 runs (16 to 32 atoms): 6 to 19 s each on 16 vCPUs (AMD EPYC, Intel Xeon).", "HSE06 band edges of a bulk crystal in our DFT code (16 atoms): 12 s on 16 vCPUs (Intel Xeon).", "HSE06 band edges of a bulk crystal in our DFT code (32 atoms): 12 s on 60 vCPUs (AMD EPYC).", "r²SCAN+rVV10 relaxation of a slab in our DFT code, 7 runs (160 to 352 atoms): 176 to 4,031 s each on 16 vCPUs (Intel Xeon).", "r²SCAN+rVV10 single point of a slab in our DFT code, 2 runs (352 atoms): 408 to 643 s each on 60 vCPUs (Intel Xeon).", "r²SCAN+rVV10 single point of a slab in our DFT code, 3 runs (160 to 192 atoms): 183 to 508 s each on 16 vCPUs (Intel Xeon).", "HSE06 band edges of BiF₃, at listed points and over the zone, in our DFT code (16 atoms): 13 s on 16 vCPUs (AMD EPYC).", "HSE06 band edges of BiF₃ over the zone, without and with spin–orbit coupling, each started from r²SCAN, in our DFT code (16 atoms): 72 s on 16 vCPUs (Intel Xeon).", "HSE06 band edges of La₂SiO₅, at listed points and over the zone, in our DFT code (32 atoms): 32 s on 16 vCPUs (AMD EPYC)."]}